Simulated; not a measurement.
{"material": "Fm-3m SrSe(100) on P6₃/mmc MoSe₂(0001)", "family": "junctions of semiconductors and insulators", "design": {"substrate": "MoSe2", "film": "SrSe", "fit": 1}, "method": "One abrupt interface between two stoichiometric slabs in vacuum, at 0 K, with the film strained to the substrate. Indices are on the axes of each space group's standard setting. Each crystal was relaxed beforehand in r²SCAN+rVV10 in VASP. The learned potential PET-MAD ranked its faces and endings, and with D3 chose the arrangement, and but for magnetic metals and some other magnets set the film's thinning and inner displacements and each slab's far face, which DFT holds as they are. r²SCAN+rVV10 in our DFT code (PAW, 480 eV, dipole correction) relaxed up to 6 Å on each side of the interface, and the same atoms of each slab alone, for up to three pairs of endings. The values are those of the pair with the highest work of separation less the cost of its two cuts, which is the potential's less what the bare slabs gain in DFT. Band edges are those of the unstrained bulk crystals in HSE06, plus any spin–orbit shift from r²SCAN in VASP, lined up by the atoms' potentials in each slab's middle, and followed to the interface along any field there.", "check_against_measurements": {"summary": "The valence offsets were compared with published measurements on 103 pairs, whatever face was measured, and the conduction offsets on 40, many of them derived from measured gaps. They were 0.91 and 0.93 eV off (root mean square). Half of the valence offsets were within 0.38 eV, but 19 missed by over 1 eV, and the worst by 3.9 eV. Sorted afterwards, those with a face that is said to be made neutral by a partly filled plane, or with a warning of a field, did no better than predicting no change, and those with a gap of over 6 eV were about 1.2 eV off. The work and the dipole are unchecked. About a fifth of the library was added after this comparison: most of its magnets, ordered alloys and semimetals, every crystal of over 24 atoms, and those with Pr, Nd or a noble gas.", "properties": {"valence offset": {"bar": "missed, with a mean error in a change of 0.92 eV, against a bar of 0.35 and 1.76 for predicting no change", "least_change_taken_as_resolved": "0.95 eV"}, "conduction offset": {"bar": "missed, with a mean error in a change of 0.70 eV, against a bar of 0.35 and 1.42 for predicting no change", "least_change_taken_as_resolved": "0.95 eV"}}}, "known_limit": "Our DFT code often warns that a k-mesh, which is shifted off Γ, lacks the crystal's symmetry. For 107 bulk crystals with that warning, the HSE06 gaps were within 0.1 eV of VASP's. Its effect on the slabs is untested.", "warnings": ["Nothing tests how far the two crystals would react in time, or whether this interface could be grown. Other faces, endings or oxygen contents can give very different values."], "substrate": {"formula": "MoSe2", "space_group": "P6_3/mmc", "lattice_lengths_A": [3.31, 3.31, 13.126], "face": "(0001)", "cells_in_the_ending": 1, "outer_planes_before_relaxing": "Se, Mo at 1.7 Å", "on_the_relaxed_bare_face": "each element's outermost atom lies at a depth of 0.0 Å for Se and 1.7 Å for Mo", "hse06_gap_eV": 1.4, "r2scan_rvv10_gap_without_spin_orbit_coupling_eV": 1.0, "spin_orbit_coupling_included": true, "bare_ionisation_energy_eV": 5.4, "bare_electron_affinity_eV": 4.0}, "film": {"formula": "SrSe", "space_group": "Fm-3m", "lattice_lengths_A": [6.251, 6.251, 6.251], "face": "(100)", "cells_in_the_ending": 1, "outer_planes_before_relaxing": "SrSe, SrSe at 3.1 Å", "on_the_relaxed_bare_face": "each element's outermost atom lies at a depth of 0.0 Å for Se and 0.1 Å for Sr", "note": "The lattice lengths are the unstrained crystal's, and the bare levels the strained film's.", "hse06_gap_eV": 2.94, "r2scan_rvv10_gap_without_spin_orbit_coupling_eV": 2.6, "spin_orbit_coupling_included": true, "bare_ionisation_energy_eV": 4.86, "bare_electron_affinity_eV": 1.92}, "fit": "6 cells of SrSe(100) on 12 of MoSe₂(0001), with [01-3] along [11-20], in 113.9 Å² and 216 atoms; the film is strained by +2.0% and −4.8% in the plane and +0.7% along its normal", "values": {"valence_offset_eV": 0.34, "conduction_offset_eV": 1.88, "work_of_separation_J_per_m2": 0.35, "shortest_distance_across_A": 3.44, "interface_dipole_eV": -0.19, "alignment": "staggered (type II), with the lower conduction edge in MoSe₂ and the higher valence edge in SrSe"}, "standard_errors": {}, "definitions": {"valence_offset_eV": "The film's valence edge less the substrate's.", "conduction_offset_eV": "The film's conduction edge less the substrate's.", "work_of_separation_J_per_m2": "The energy to part the interface into two relaxed slabs, with the film still strained.", "shortest_distance_across_A": "The shortest distance between an atom of the substrate and one of the film.", "interface_dipole_eV": "How far joining raises the film's levels against the substrate's, from where a common vacuum level puts them."}, "search": ["the learned potential PET-MAD, with D3's dispersion, relaxed 32 placings, and has a work of separation of 0.43 J/m² for this one", "MoSe₂ ends, before relaxing and in one cell of its face, in Se, Mo at 1.7 Å", "SrSe ends, before relaxing and in one cell of its face, in SrSe, SrSe at 3.1 Å"], "other_endings": [], "bonding": "shortest distance across 3.44 Å (Sr–Se, the film's atom first); contacts within 1.17 times their covalent radii and 0.7 Å of both atoms' shortest: Sr–Se 3.5 per nm² at 3.44–3.67 Å", "structure": {"cell_A": [[-9.93, 0.0, 0.0], [3.31, -11.466, 0.0], [0.0, 0.0, 56.0]], "symbols": "Se Mo Se Se Mo Se Se Mo Se Se Mo Se Se Mo Se Se Mo Se Se Mo Se Se Mo Se Se Mo Se Se Mo Se Se Mo Se Se Mo Se Se Mo Se Se Mo Se Se Mo Se Se Mo Se Se Mo Se Se Mo Se Se Mo Se Se Mo Se Se Mo Se Se Mo Se Se Mo Se Se Mo Se Se Mo Se Se Mo Se Se Mo Se Se Mo Se Se Mo Se Se Mo Se Se Mo Se Se Mo Se Se Mo Se Se Mo Se Se Mo Se Se Mo Se Se Mo Se Se Mo Se Se Mo Se Se Mo Se Se Mo Se Se Mo Se Se Mo Se Se Mo Se Se Mo Se Se Mo Se Se Mo Se Se Mo Se Sr Se Sr Se Sr Se Sr Se Sr Se Sr Se Sr Se Sr Se Sr Se Sr Se Sr Se Sr Se Sr Se Sr Se Sr Se Sr Se Sr Se Sr Se Sr Se Sr Se Sr Se Sr Se Sr Se Sr Se Sr Se Sr Se Sr Se Sr Se Sr Se Sr Se Sr Se Sr Se Sr Se Sr Se Sr Se Sr Se", "substrate_atoms": 144, "positions_from_the_learned_potential_A": [[-3.31, -7.64, 6.94], [-4.96, -6.69, 8.59], [-3.31, -7.65, 10.24], [-4.96, -6.69, 13.53], [-3.31, -7.64, 15.19], [-4.96, -6.69, 16.85], [-3.31, -7.64, 20.09], [-4.96, -6.69, 21.75], [-3.31, -7.64, 23.41], [-4.97, -6.69, 26.66], [-3.31, -7.65, 28.31], [-4.96, -6.7, 29.96], [-4.96, -4.78, 6.94], [-6.62, -3.82, 8.59], [-4.96, -4.78, 10.24], [-6.62, -3.82, 13.53], [-4.96, -4.78, 15.19], [-6.62, -3.82, 16.85], [-4.96, -4.78, 20.09], [-6.62, -3.82, 21.75], [-4.96, -4.78, 23.41], [-6.61, -3.83, 26.64], [-4.97, -4.78, 28.31], [-6.63, -3.81, 29.95], [-6.62, -1.91, 6.94], [-8.27, -0.96, 8.59], [-6.62, -1.91, 10.24], [-8.27, -0.96, 13.53], [-6.62, -1.91, 15.19], [-8.27, -0.96, 16.85], [-6.62, -1.91, 20.09], [-8.27, -0.96, 21.75], [-6.62, -1.91, 23.41], [-8.28, -0.96, 26.63], [-6.62, -1.91, 28.27], [-8.27, -0.97, 29.92], [0.0, -7.64, 6.94], [-1.65, -6.69, 8.59], [0.0, -7.65, 10.24], [-1.66, -6.69, 13.53], [-0.0, -7.64, 15.19], [-1.66, -6.69, 16.85], [-0.0, -7.64, 20.09], [-1.66, -6.69, 21.75], [-0.0, -7.64, 23.41], [-1.67, -6.69, 26.64], [-0.01, -7.64, 28.28], [-1.65, -6.69, 29.95], [-1.65, -4.78, 6.94], [-3.31, -3.82, 8.59], [-1.65, -4.78, 10.24], [-3.31, -3.82, 13.53], [-1.66, -4.78, 15.19], [-3.31, -3.82, 16.85], [-1.66, -4.78, 20.09], [-3.31, -3.82, 21.75], [-1.66, -4.78, 23.41], [-3.32, -3.83, 26.66], [-1.65, -4.78, 28.3], [-3.3, -3.83, 29.96], [-3.31, -1.91, 6.94], [-4.96, -0.96, 8.59], [-3.31, -1.91, 10.24], [-4.96, -0.96, 13.53], [-3.31, -1.91, 15.19], [-4.96, -0.96, 16.85], [-3.31, -1.91, 20.09], [-4.96, -0.96, 21.75], [-3.31, -1.91, 23.41], [-4.96, -0.96, 26.63], [-3.32, -1.91, 28.3], [-4.98, -0.94, 29.93], [-1.65, -10.51, 6.94], [-3.31, -9.56, 8.59], [-1.65, -10.51, 10.24], [-3.31, -9.56, 13.53], [-1.66, -10.51, 15.19], [-3.31, -9.56, 16.85], [-1.66, -10.51, 20.09], [-3.31, -9.56, 21.75], [-1.66, -10.51, 23.41], [-3.33, -9.55, 26.63], [-1.67, -10.51, 28.26], [-3.31, -9.57, 29.94], [-6.62, -7.64, 6.94], [1.66, -6.69, 8.59], [-6.62, -7.65, 10.24], [1.66, -6.69, 13.53], [-6.62, -7.64, 15.19], [1.66, -6.69, 16.85], [-6.62, -7.64, 20.09], [1.66, -6.69, 21.75], [-6.62, -7.64, 23.41], [1.66, -6.69, 26.64], [-6.63, -7.64, 28.31], [1.63, -6.69, 29.94], [-8.27, -4.78, 6.94], [0.0, -3.82, 8.59], [-8.27, -4.78, 10.24], [-0.0, -3.82, 13.53], [-8.27, -4.78, 15.19], [-0.0, -3.82, 16.85], [-8.27, -4.78, 20.09], [-0.0, -3.82, 21.75], [-8.27, -4.78, 23.41], [-0.0, -3.83, 26.63], [-8.28, -4.78, 28.28], [0.01, -3.82, 29.93], [0.0, -1.91, 6.94], [-1.65, -0.96, 8.59], [0.0, -1.91, 10.24], [-1.66, -0.96, 13.53], [-0.0, -1.91, 15.19], [-1.66, -0.96, 16.85], [-0.0, -1.91, 20.09], [-1.66, -0.96, 21.75], [-0.0, -1.91, 23.41], [-1.67, -0.95, 26.65], [0.0, -1.92, 28.28], [-1.65, -0.96, 29.94], [1.66, -10.51, 6.94], [0.0, -9.56, 8.59], [1.66, -10.51, 10.24], [-0.0, -9.56, 13.53], [1.66, -10.51, 15.19], [-0.0, -9.56, 16.85], [1.66, -10.51, 20.09], [-0.0, -9.56, 21.75], [1.66, -10.51, 23.41], [0.0, -9.56, 26.63], [1.65, -10.51, 28.3], [-0.03, -9.55, 29.92], [-4.96, -10.51, 6.94], [-6.62, -9.56, 8.59], [-4.96, -10.51, 10.24], [-6.62, -9.56, 13.53], [-4.96, -10.51, 15.19], [-6.62, -9.56, 16.85], [-4.96, -10.51, 20.09], [-6.62, -9.56, 21.75], [-4.96, -10.51, 23.41], [-6.63, -9.55, 26.65], [-4.97, -10.52, 28.29], [-6.62, -9.56, 29.95], [-8.62, -0.2, 48.97], [-2.28, -10.71, 49.06], [-2.27, -10.71, 45.92], [-8.63, -0.2, 45.9], [-8.62, -0.2, 42.78], [-2.28, -10.71, 42.78], [-2.28, -10.71, 39.63], [-8.62, -0.2, 39.63], [-8.62, -0.2, 36.47], [-2.28, -10.71, 36.51], [-2.27, -10.71, 33.33], [-8.63, -0.19, 33.43], [-6.97, -5.93, 48.97], [-3.94, -4.98, 49.06], [-3.93, -4.98, 45.92], [-6.97, -5.93, 45.9], [-6.97, -5.94, 42.78], [-3.93, -4.98, 42.78], [-3.93, -4.98, 39.63], [-6.97, -5.94, 39.63], [-6.97, -5.93, 36.46], [-3.94, -4.98, 36.51], [-3.93, -4.98, 33.33], [-6.97, -5.92, 33.4], [-0.9, -4.02, 48.97], [-7.8, -3.07, 49.06], [-7.79, -3.06, 45.92], [-0.9, -4.02, 45.9], [-0.9, -4.03, 42.78], [-7.8, -3.07, 42.78], [-7.8, -3.07, 39.63], [-0.9, -4.03, 39.63], [-0.9, -4.03, 36.47], [-7.8, -3.07, 36.51], [-7.8, -3.06, 33.33], [-0.92, -4.03, 33.42], [-4.76, -2.11, 48.97], [-1.73, -1.15, 49.06], [-1.72, -1.15, 45.92], [-4.76, -2.11, 45.9], [-4.76, -2.11, 42.78], [-1.73, -1.16, 42.78], [-1.73, -1.16, 39.63], [-4.76, -2.11, 39.63], [-4.77, -2.12, 36.46], [-1.73, -1.16, 36.53], [-1.73, -1.16, 33.39], [-4.77, -2.12, 33.41], [0.75, -9.75, 48.97], [-6.14, -8.8, 49.06], [-6.13, -8.8, 45.92], [0.75, -9.75, 45.9], [0.76, -9.76, 42.78], [-6.14, -8.8, 42.78], [-6.14, -8.8, 39.63], [0.76, -9.76, 39.63], [0.76, -9.75, 36.48], [-6.14, -8.79, 36.52], [-6.13, -8.79, 33.36], [0.78, -9.76, 33.43], [-3.11, -7.84, 48.97], [-0.07, -6.89, 49.06], [-0.07, -6.89, 45.92], [-3.11, -7.84, 45.9], [-3.11, -7.85, 42.78], [-0.07, -6.89, 42.78], [-0.07, -6.89, 39.63], [-3.11, -7.85, 39.63], [-3.1, -7.84, 36.46], [-0.07, -6.89, 36.51], [-0.07, -6.89, 33.32], [-3.1, -7.85, 33.4]], "relaxed_positions_A": [[-3.31, -7.64, 6.94], [-4.96, -6.69, 8.59], [-3.31, -7.65, 10.24], [-4.96, -6.69, 13.53], [-3.31, -7.64, 15.19], [-4.96, -6.69, 16.85], [-3.31, -7.64, 20.09], [-4.96, -6.69, 21.75], [-3.31, -7.64, 23.41], [-4.97, -6.69, 26.67], [-3.31, -7.65, 28.32], [-4.96, -6.69, 29.98], [-4.96, -4.78, 6.94], [-6.62, -3.82, 8.59], [-4.96, -4.78, 10.24], [-6.62, -3.82, 13.53], [-4.96, -4.78, 15.19], [-6.62, -3.82, 16.85], [-4.96, -4.78, 20.09], [-6.62, -3.82, 21.75], [-4.96, -4.78, 23.41], [-6.61, -3.83, 26.65], [-4.97, -4.78, 28.32], [-6.64, -3.81, 29.96], [-6.62, -1.91, 6.94], [-8.27, -0.96, 8.59], [-6.62, -1.91, 10.24], [-8.27, -0.96, 13.53], [-6.62, -1.91, 15.19], [-8.27, -0.96, 16.85], [-6.62, -1.91, 20.09], [-8.27, -0.96, 21.75], [-6.62, -1.91, 23.41], [-8.28, -0.96, 26.63], [-6.62, -1.91, 28.28], [-8.27, -0.97, 29.95], [0.0, -7.64, 6.94], [-1.65, -6.69, 8.59], [0.0, -7.65, 10.24], [-1.66, -6.69, 13.53], [0.0, -7.64, 15.19], [-1.66, -6.69, 16.85], [0.0, -7.64, 20.09], [-1.66, -6.69, 21.75], [0.0, -7.64, 23.41], [-1.67, -6.69, 26.65], [-0.01, -7.65, 28.28], [-1.65, -6.69, 29.97], [-1.65, -4.78, 6.94], [-3.31, -3.82, 8.59], [-1.65, -4.78, 10.24], [-3.31, -3.82, 13.53], [-1.66, -4.78, 15.19], [-3.31, -3.82, 16.85], [-1.66, -4.78, 20.09], [-3.31, -3.82, 21.75], [-1.66, -4.78, 23.41], [-3.32, -3.83, 26.67], [-1.65, -4.78, 28.31], [-3.31, -3.83, 29.98], [-3.31, -1.91, 6.94], [-4.96, -0.96, 8.59], [-3.31, -1.91, 10.24], [-4.96, -0.96, 13.53], [-3.31, -1.91, 15.19], [-4.96, -0.96, 16.85], [-3.31, -1.91, 20.09], [-4.96, -0.96, 21.75], [-3.31, -1.91, 23.41], [-4.96, -0.96, 26.63], [-3.32, -1.91, 28.32], [-4.98, -0.94, 29.95], [-1.65, -10.51, 6.94], [-3.31, -9.56, 8.59], [-1.65, -10.51, 10.24], [-3.31, -9.56, 13.53], [-1.66, -10.51, 15.19], [-3.31, -9.56, 16.85], [-1.66, -10.51, 20.09], [-3.31, -9.56, 21.75], [-1.66, -10.51, 23.41], [-3.33, -9.55, 26.65], [-1.66, -10.51, 28.27], [-3.31, -9.57, 29.96], [-6.62, -7.64, 6.94], [1.66, -6.69, 8.59], [-6.62, -7.65, 10.24], [1.66, -6.69, 13.53], [-6.62, -7.64, 15.19], [1.66, -6.69, 16.85], [-6.62, -7.64, 20.09], [1.66, -6.69, 21.75], [-6.62, -7.64, 23.41], [1.66, -6.7, 26.64], [-6.63, -7.64, 28.32], [1.63, -6.69, 29.96], [-8.27, -4.78, 6.94], [0.0, -3.82, 8.59], [-8.27, -4.78, 10.24], [0.0, -3.82, 13.53], [-8.27, -4.78, 15.19], [0.0, -3.82, 16.85], [-8.27, -4.78, 20.09], [0.0, -3.82, 21.75], [-8.27, -4.78, 23.41], [-0.01, -3.83, 26.64], [-8.28, -4.78, 28.3], [0.01, -3.82, 29.95], [0.0, -1.91, 6.94], [-1.65, -0.96, 8.59], [0.0, -1.91, 10.24], [-1.66, -0.96, 13.53], [0.0, -1.91, 15.19], [-1.66, -0.96, 16.85], [0.0, -1.91, 20.09], [-1.66, -0.96, 21.75], [0.0, -1.91, 23.41], [-1.67, -0.96, 26.66], [0.0, -1.92, 28.3], [-1.66, -0.96, 29.97], [1.66, -10.51, 6.94], [0.0, -9.56, 8.59], [1.66, -10.51, 10.24], [0.0, -9.56, 13.53], [1.66, -10.51, 15.19], [0.0, -9.56, 16.85], [1.66, -10.51, 20.09], [0.0, -9.56, 21.75], [1.66, -10.51, 23.41], [0.0, -9.56, 26.63], [1.64, -10.51, 28.31], [-0.03, -9.55, 29.94], [-4.96, -10.51, 6.94], [-6.62, -9.56, 8.59], [-4.96, -10.51, 10.24], [-6.62, -9.56, 13.53], [-4.96, -10.51, 15.19], [-6.62, -9.56, 16.85], [-4.96, -10.51, 20.09], [-6.62, -9.56, 21.75], [-4.96, -10.51, 23.41], [-6.63, -9.55, 26.66], [-4.97, -10.52, 28.31], [-6.62, -9.56, 29.98], [-8.63, -0.2, 48.95], [-2.28, -10.71, 49.03], [-2.27, -10.71, 45.9], [-8.63, -0.2, 45.87], [-8.62, -0.2, 42.75], [-2.28, -10.71, 42.75], [-2.28, -10.71, 39.6], [-8.62, -0.2, 39.6], [-8.62, -0.2, 36.47], [-2.28, -10.71, 36.47], [-2.28, -10.71, 33.36], [-8.63, -0.19, 33.37], [-6.97, -5.93, 48.95], [-3.94, -4.97, 49.03], [-3.93, -4.97, 45.9], [-6.97, -5.93, 45.87], [-6.97, -5.93, 42.75], [-3.94, -4.98, 42.75], [-3.94, -4.98, 39.6], [-6.97, -5.93, 39.6], [-6.97, -5.93, 36.46], [-3.94, -4.98, 36.47], [-3.94, -4.98, 33.35], [-6.97, -5.93, 33.33], [-0.9, -4.02, 48.95], [-7.8, -3.06, 49.03], [-7.79, -3.06, 45.9], [-0.9, -4.02, 45.87], [-0.9, -4.02, 42.75], [-7.8, -3.07, 42.75], [-7.8, -3.07, 39.6], [-0.9, -4.02, 39.6], [-0.91, -4.03, 36.47], [-7.8, -3.07, 36.47], [-7.8, -3.07, 33.36], [-0.92, -4.03, 33.36], [-4.76, -2.11, 48.95], [-1.73, -1.15, 49.03], [-1.72, -1.15, 45.9], [-4.77, -2.11, 45.87], [-4.76, -2.11, 42.75], [-1.73, -1.16, 42.75], [-1.73, -1.16, 39.6], [-4.76, -2.11, 39.6], [-4.77, -2.11, 36.47], [-1.73, -1.16, 36.49], [-1.73, -1.16, 33.4], [-4.77, -2.12, 33.35], [0.75, -9.75, 48.95], [-6.14, -8.8, 49.03], [-6.14, -8.79, 45.9], [0.75, -9.75, 45.87], [0.75, -9.75, 42.75], [-6.14, -8.8, 42.75], [-6.14, -8.8, 39.6], [0.75, -9.75, 39.6], [0.76, -9.75, 36.47], [-6.14, -8.8, 36.48], [-6.14, -8.8, 33.37], [0.77, -9.76, 33.36], [-3.11, -7.84, 48.95], [-0.08, -6.88, 49.03], [-0.07, -6.88, 45.9], [-3.11, -7.84, 45.87], [-3.11, -7.84, 42.75], [-0.07, -6.89, 42.75], [-0.07, -6.89, 39.6], [-3.11, -7.84, 39.6], [-3.11, -7.84, 36.46], [-0.07, -6.89, 36.47], [-0.08, -6.89, 33.35], [-3.11, -7.84, 33.34]], "largest_force_eV_per_A": 0.036}, "run_times": ["structure search with the learned potential PET-MAD and D3 (216 atoms): 168 s on 16 vCPUs (Intel Xeon).", "r²SCAN+rVV10 potentials and edges of a bulk crystal in our DFT code, 2 runs (2 to 6 atoms): 5 to 7 s each on 16 vCPUs (AMD EPYC, Intel Xeon).", "HSE06 band edges of a bulk crystal in our DFT code, 2 runs (2 to 6 atoms): 6 to 9 s each on 16 vCPUs (AMD EPYC).", "r²SCAN+rVV10 relaxation of a slab in our DFT code, 3 runs (72 to 216 atoms): 68 to 1,620 s each on 16 vCPUs (AMD EPYC, Intel Xeon).", "r²SCAN+rVV10 single point of a slab in our DFT code, 3 runs (72 to 216 atoms): 45 to 527 s each on 16 vCPUs (AMD EPYC)."]}